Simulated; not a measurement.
{"property": "local vibrational modes of a defect", "host": "zinc-blende GaAs", "formula": "GaAs", "defect": "O on a site of As paired with a vacancy of Ga", "symbol": "O_As–v_Ga", "charge": "-1", "method": "Plane-wave PAW DFT in VASP 6.6.1, in the meta-GGA r²SCAN, was to relax the defect in a supercell, of 64 sites with a 2×2×2 k-mesh, and find its modes by finite displacements. The form and spin that it starts from were the lowest at this charge in HSE06, in a search of many sites, shapes and spins in our DFT code, on an earlier build, in which this charge is stable for some Fermi levels. That leaves out states whose carrier spreads into the host's bands. Such a search misses a lower form in about 4% of cases.", "no_result_in_r²SCAN_in_that_cell": "Its highest filled level and its lowest empty one nearly coincide. So it has no wavenumbers here, which doesn't show that the real defect lacks local modes.", "run_times": ["r²SCAN relaxation, force constants and local modes, in VASP, with no result: 1,582 s on 32 vCPUs (Intel Xeon)."]}